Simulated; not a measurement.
{"property": "migration barrier, by several methods", "host": "GaP", "host_structure": "zinc-blende", "defect": "interstitial Br", "charge": -1, "unpaired_electrons": 0, "definition": "The highest point of the lowest path that was found on which the guest can travel without end in at least one direction, counted from the defect's lowest form (a form is a relaxed local minimum), at a fixed charge and spin. As for diffusion in equilibrium, the path needn't pass through that form, though a guest that starts there has to get out of it first. The guest may take a host atom's site while that atom stays beside it (within 3.3 Å for the lowest form, unless the path has a lower one, and about 4.7 Å on the way, or 0.3 Å more in the larger cell). It leaves out the energy to form the defect, and any trapping at others. That path is r²SCAN's, for travel in all three dimensions. A rough first look in r²SCAN tried the charges +1 and −1. This one was taken as the lowest of those over part of the gap. It needn't be the stable one at a given Fermi level.", "in_every_method": "The structures are r²SCAN's, in fixed supercells on the host's r²SCAN lattice, and the other methods' values are at those. A method shares the doubts of those that it builds on. There is no zero-point, thermal or spin–orbit term, and the two functionals have no added dispersion term. The values are for supercells with no spin polarisation, and a state with opposite moments on two parts of the defect can be lower. A charged cell has a uniform background, and no correction, which would nearly cancel in a barrier.", "check_against_measurements": "The measured barriers were of guests and vacancies, mostly in silicon, all under 2.1 eV, and none of a halogen. RPA+ and CCSD(T) came no nearer than r²SCAN. The search can miss a lower form or path, which no later method would mend, and a measured barrier can include trapping or be along a harder direction.", "methods": [{"method": "r²SCAN", "program": "dft", "how": "Plane-wave PAW DFT, on the host's r²SCAN lattice, with the supercell fixed and all atoms free. Forms were relaxed from many starts and joined by climbing-image elastic bands, in r²SCAN at 420 eV, in 64 sites with 2×2×2 k-points. The search then went on from its low forms and hops in 216 sites with one mean-value k-point. In all it took 117 relaxations and 81 bands in r²SCAN. r²SCAN's barrier is from single points on the deciding structures, at 520 eV with 2×2×2 k-points. Those runs were made earlier, and aren't among the times below.", "known_error": "It missed 20 measured barriers in covalent semiconductors by 0.11 eV on average (at worst 0.75 too low).", "doubts": ["Some of these results are doubtful; see the notes after them."], "barrier_eV": 1.14, "notes_on_the_results": {"doubts": ["The lowest form's or the saddle's largest moves, in the smaller cell and then in HSE06, add up to over 0.8 Å, so HSE06's value is less sure. That was in the earlier runs, in which HSE06 also relaxed the structures."]}}, {"method": "HSE06", "program": "dft", "how": "r²SCAN's value, plus the change from r²SCAN to HSE06 in self-consistent single points, in 64 sites at 520 eV with 2×2×2 k-points.", "known_error": "It missed 20 measured barriers in covalent semiconductors by 0.14 eV on average (at worst 0.76 too low).", "doubts": ["Some of these results are doubtful; see the notes after them."], "barrier_eV": 1.17, "notes_on_the_results": {"doubts": ["In earlier runs, with structures that HSE06 relaxed itself, its barrier was 1.02 eV, so r²SCAN's may not suit this or the later methods."]}}, {"method": "RPA+ on r²SCAN's orbitals", "program": "dft", "how": "r²SCAN's value, plus the change from r²SCAN to exact exchange with random-phase correlation and a local short-range correction, evaluated once on r²SCAN's orbitals. That is for the whole cell of 64 sites at 500 eV, without the cores' correlation, at the one k-point (½, ½, 0).", "known_error": "It missed 19 measured barriers in covalent semiconductors by 0.11 eV on average (at worst 0.78 too low). Another k-point moved its change by up to 0.24 eV in a test with a small gap, and by 0.03 or less in four others.", "barrier_eV": 1.18, "each_run_with_its_scf": ["16.0 minutes on 32 vCPUs, with 21 GiB", "16.9 minutes on 32 vCPUs, with 21 GiB"]}, {"method": "RPA+ on HSE06's orbitals", "program": "dft", "how": "HSE06's value, plus the change from HSE06 to exact exchange with random-phase correlation and a local short-range correction, evaluated once on HSE06's orbitals. That is for the whole cell of 64 sites at 500 eV, without the cores' correlation, at the one k-point (½, ½, 0).", "known_error": "It missed 20 measured barriers in covalent semiconductors by 0.11 eV on average (at worst 0.77 too low). Other k-points moved its change by up to 0.05 eV in five hops in Si and Ge.", "barrier_eV": 1.18, "each_run_with_its_scf": ["19.4 minutes on 32 vCPUs, with 26 GiB", "19.2 minutes on 32 vCPUs, with 26 GiB"]}, {"method": "CCSD(T) embedded in RPA+", "program": "dft", "how": "The value in RPA+ on HSE06's orbitals, plus the change when coupled cluster with singles, doubles and perturbative triples replaces it for 66 electrons on and around 1 Br, 1 P and 5 Ga, in the same cell and at the same k-point. It keeps about 8 to 11 virtual natural orbitals for each occupied one, with an MP2 correction for more. The rest of the crystal stays in RPA+.", "known_error": "It missed 20 measured barriers in covalent semiconductors by 0.11 eV on average (at worst 0.73 too low). A larger region or more virtual orbitals moved it by up to 0.03 eV in five simple closed-shell hops.", "barrier_eV": 1.22, "each_run_with_its_scf_and_rpa": ["59.9 minutes on 32 vCPUs, with 43 GiB", "62.5 minutes on 32 vCPUs, with 43 GiB"]}], "warnings_in_those_runs": {"correlation_precision": "With these settings, the correlated method runs partly below double precision."}, "structures": {"about": "r²SCAN's places in the smaller cell, in Å, of the atoms near the change, at the minimum and then at the saddle, where like atoms are paired by nearness. The saddle needn't lie beside the minimum, so the arrows needn't show a single hop, and an atom's periodic image may be nearer to the guest than the place that is shown. A star marks CCSD(T)'s region.", "unit_cell_ang": [[5.451, 0.0, 0.0], [0.0, 5.451, 0.0], [0.0, 0.0, 5.451]], "supercell_ang": [[0.0, 0.0, 10.902], [10.902, 0.0, 0.0], [0.0, 10.902, 0.0]], "atoms": ["Br* 0.00 0.00 0.00 → -0.03 1.37 -0.80", "P* -1.70 -1.75 -1.16 → -1.02 -1.07 -0.29", "Ga* -2.20 -2.25 1.03 → -2.21 -2.31 1.13", "Ga* 1.15 1.10 1.62 → 0.96 0.86 1.31", "Ga* 0.50 -2.29 -1.75 → 0.52 -2.17 -1.57", "Ga* -2.25 0.45 -1.75 → -2.27 0.39 -1.78", "Ga* 0.62 3.27 -1.56 → 0.95 3.48 -1.32", "P -0.76 1.90 -2.94 → -1.01 1.89 -3.24", "P 2.19 2.14 -0.18 → 2.51 2.16 -0.02", "P -3.59 -3.65 -0.26 → -3.52 -3.60 -0.28", "P -0.78 -3.69 -3.13 → -0.75 -3.54 -3.01", "P -3.64 -0.84 -3.14 → -3.63 -0.93 -3.10", "Ga -2.15 -4.91 -1.64 → -2.09 -4.90 -1.65", "Ga -4.86 -2.20 -1.64 → -4.88 -2.23 -1.62", "Ga -2.16 -2.21 -4.37 → -2.13 -2.21 -4.38"]}, "run_times": ["r²SCAN single point, in the DFT code, 2 runs (65 atoms): 15 to 19 s each on 16 vCPUs (AMD EPYC).", "HSE06 single point, in the DFT code, 2 runs (65 atoms): 104 to 105 s each on 16 vCPUs (AMD EPYC).", "RPA+ single point on r²SCAN's orbitals, in the DFT code, 2 runs (65 atoms): 964 to 1,017 s each on 32 vCPUs (AMD EPYC).", "RPA+ single point on HSE06's orbitals, in the DFT code, 2 runs (65 atoms): 1,156 to 1,166 s each on 32 vCPUs (AMD EPYC).", "CCSD(T) within RPA+ single point on HSE06's orbitals, in the DFT code, 2 runs (65 atoms): 3,594 to 3,748 s each on 32 vCPUs (AMD EPYC)."]}